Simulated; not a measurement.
{"formula": "Y2Ir5B2", "space_group": "R-3m", "property": "orbital make-up of the electronic states", "method": {"name": "r²SCAN, with Löwdin's projections of the states", "program": "our DFT code", "known_error": "In our tests on 61 crystals, our DFT code and VASP agreed within 0.05 eV on a centre and 1 point on a share nine times in ten, but another choice of orbitals often changes a share by 10 to 60% of itself, and typically moves a centre by 0.1 eV, or by 0.3 for an early metal's d and 0.7 for a metal's p."}, "notes": ["Our DFT code projects the states on free atoms' orbitals, made orthogonal by Löwdin's method, and our own script averages over energy, so counts and shares are approximate.", "A shell's centre is the mean energy of the middle 80% of its filled states, over all its element's atoms, and its marks are the means around their 10% and 90% points. Its count includes its share of the bonds, so a formally empty shell has one too.", "Energies are from the Fermi level, and states are counted down to −12 eV, or −17 for Y 4d and B 2p. A shell may have gaps between its marks, so its centre is a mean and needn't be a level. Weight in a distant band can pull a mark far out, and the centre too.", "Densities of states are of both spins, and are converged to about 5%, except beside narrow peaks and in dips. Those at the Fermi level are averaged over about 0.1 eV, so beside a steep edge they take in its tail.", "The rest of the states lies in shells that aren't named, such as most elements' outer s, or in no orbital, as between the atoms. Most metals' empty p shells aren't projected on, so their neighbours' counts and shares take in part of that weight.", "The d shell of Y is wide enough to take in part of the neighbours' states, so its weight in the filled states and at the Fermi level can be too high.", "These states are calculated without spin–orbit coupling, which would split Ir 5d."], "structure": {"cell": {"a": 5.433, "c": 31.605}, "sites": [["Y", "6c", 0, 0, 0.3483], ["Y", "6c", 0, 0, 0.4503], ["Ir", "3a", 0, 0, 0], ["Ir", "9d", 0.5, 0, 0.5], ["Ir", "18h", 0.1643, 0.8357, 0.9296], ["B", "6c", 0, 0, 0.1175], ["B", "6c", 0, 0, 0.2163]], "relaxed_in": "r²SCAN", "starting_structure": "a guess, made by putting other elements into another crystal's structure, and relaxing or resizing it with learned potentials"}, "values": {"filled_shells": {"Y 4d": {"electrons_per_atom": 2.1, "centre_eV": -2.7, "lower_mark_eV": -6.0, "upper_mark_eV": -0.5}, "Ir 5d": {"electrons_per_atom": 7.9, "centre_eV": -3.12, "lower_mark_eV": -6.1, "upper_mark_eV": -0.7}, "B 2p": {"electrons_per_atom": 2.5, "centre_eV": -4.94, "lower_mark_eV": -7.5, "upper_mark_eV": -1.3}}, "states_at_the_fermi_level_per_eV_per_atom": 0.34, "mean_states_per_eV_per_atom_in_ranges_from_the_fermi_level": {"−1.5 to 0 eV": 0.86, "−0.3 to 0 eV": 0.73, "0 to 0.3 eV": 0.22, "0 to 1.5 eV": 0.3}, "shares_at_the_fermi_level_percent": {"Ir 5d": 60, "Y 4d": 20, "B 2p": 9, "the rest": 11}, "states_at_the_fermi_level_per_eV_per_atom_of_its_element": {"Y 4d": 0.32, "Ir 5d": 0.37, "B 2p": 0.14}}, "ground_state": {"method": "r²SCAN", "program": "our DFT code", "energy_above_hull_meV_per_atom": 0, "magnetic_order": "none"}, "notes_on_the_results": {"notes": ["Within 1.5 eV of the Fermi level the density of states, per eV and atom and averaged over about 0.1 eV, is highest (1.00) at −0.85 eV. Within 1.5 eV of the Fermi level it is lowest (0.18) at +1.05 eV."]}, "run_times": {"this_property": ["Our DFT code, r²SCAN single point with density of states (18 atoms, 8×8×8 k-mesh, 14×14×14 k-mesh for the density of states): 1.8 min on 16 vCPUs (Intel Xeon)."]}}